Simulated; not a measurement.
{"material": "a (111) superlattice of perovskite SrTiO₃ and BaZrO₃, with 2 and 2 planes of cations in turn, stress-free", "wanted": "its energy against competing phases", "series": ["a (111) superlattice of perovskite SrTiO₃ and another oxide, with 2 and 2 planes of cations in turn, stress-free: that oxide changes", "a (hkl) superlattice of perovskite SrTiO₃ and BaZrO₃, with 2 and 2 planes of cations in turn, stress-free: the layers' plane changes", "a (111) superlattice of perovskite SrTiO₃ and BaZrO₃, stress-free: the number of planes of each changes"], "method": "Plane-wave PAW DFT in VASP 6.6.1 (a patched build, r10), at 0 K and without spin, in a neutral periodic cell, Sr₄Ba₄Ti₄Zr₄O₂₄. It has a cutoff of 600 eV, mostly the GW potentials, a correction for Pulay stress, and 8 k-points, moved a quarter of a step off Γ. The learned potential PET-MAD searched for distortions from 34 shaken starts, and PBEsol relaxed its lowest minimum. Each functional relaxed the atoms and the lattice itself, and went on downhill wherever a vibration at Γ was unstable, alone or with a strain, whose stiffness was taken from the learned potential. So only distortions with this cell's period were tried. Each other phase has its own search and relaxations, in a cell and on a k-mesh of its own. HSE06's energies are for the r²SCAN+rVV10 structures, as PBEsol's on a fine k-mesh plus the hybrid's change from it on a coarse one.", "definitions": "A formula unit is that of the undoped host, SrTiO₃, with its share of any added or missing atoms. Energies have no zero-point or thermal part, and no surfaces. A cell's framework is the bonds of the cations on Ti's sites, up to 1.3 times each one's mean length. The cell counts as its phase while it keeps most of the ideal framework's bonds, gains few others, and keeps roughly its shape, so it may be tilted, distorted, or rebuilt around a dopant. Coordinations are Hoppe's effective ones. Other compounds of these elements, which weren't tried, may lie lower.", "known_errors": ["These energies have no check against measurements for such oxides.", "No superlattice has a check against measurements.", "In four cases, finer k-meshes moved these energies by up to 1.5 meV per formula unit (6% of that difference), and HSE06's by up to 4 meV (1% of that one).", "The learned potential slightly favours polar forms. Of the first 135 cells that were searched again from another seed, two ended lower, by 1 and 4 meV per formula unit. "], "a_formula_unit_could_split_into": {"perovskite SrTiO₃": 0.5, "perovskite BaZrO₃": 0.5}, "its energy over the compounds into which it could split, in meV per formula unit": {"r²SCAN+rVV10": 166.4, "PBEsol": 143.5, "LDA": 153.8, "HSE06": 162.9, "methods_agree_on_the_sign": "yes"}, "each_phase_in_r²SCAN+rVV10": {"perovskite": {"space_group": "P1", "a_b_c_A": [4.05, 4.05, 4.05], "volume_per_formula_unit_A3": 66.43, "mean_bond_A_and_coordination": {"Sr": [2.81, 11.3], "Ba": [2.878, 11.8], "Ti": [1.977, 6.0], "Zr": [2.08, 6.0]}, "framework's_bonds": {"ideal": 48, "lost": 0, "new": 0}, "largest_shift_from_an_ideal_site_A": 0.21, "HSE06_gap_eV": 3.88}, "perovskite SrTiO₃": {"space_group": "Cc", "a_b_c_A": [3.899, 3.899, 3.894], "volume_per_formula_unit_A3": 59.2, "mean_bond_A_and_coordination": {"Sr": [2.743, 11.7], "Ti": [1.949, 5.9]}, "framework's_bonds": {"ideal": 24, "lost": 0, "new": 0}, "largest_shift_from_an_ideal_site_A": 0.13, "HSE06_gap_eV": 3.49}, "perovskite BaZrO₃": {"space_group": "I4/mcm", "a_b_c_A": [4.192, 4.197, 4.192], "volume_per_formula_unit_A3": 73.77, "mean_bond_A_and_coordination": {"Ba": [2.96, 11.9], "Zr": [2.098, 6.0]}, "framework's_bonds": {"ideal": 24, "lost": 0, "new": 0}, "largest_shift_from_an_ideal_site_A": 0.1, "HSE06_gap_eV": 4.75}}, "run_times": ["a search with the learned potential PET-MAD, 3 runs (20 to 40 atoms): 70 to 430 s each on 16 vCPUs (AMD EPYC, Intel Xeon).", "PBEsol relaxation in VASP, 3 runs (40 atoms): 354 to 1,241 s each on 32 vCPUs (AMD EPYC, Intel Xeon).", "PBEsol forces on displaced atoms in VASP, 7 runs (40 atoms): 1,703 to 2,681 s each on 32 vCPUs (AMD EPYC, Intel Xeon).", "r²SCAN+rVV10 relaxation in VASP, 5 runs (40 atoms): 745 to 1,746 s each on 32 vCPUs (AMD EPYC).", "PBEsol permittivity and Born charges by perturbation theory in VASP, 2 runs (40 atoms): 2,466 to 3,869 s each on 32 vCPUs (AMD EPYC).", "r²SCAN+rVV10 forces on displaced atoms in VASP, 8 runs (40 atoms): 733 to 1,637 s each on 32 vCPUs (AMD EPYC, Intel Xeon).", "r²SCAN+rVV10 relaxation under constant forces in VASP, 3 runs (40 atoms): 867 to 1,874 s each on 32 vCPUs (AMD EPYC).", "r²SCAN+rVV10 levels on a fine mesh in VASP (40 atoms): 1,013 s on 32 vCPUs (AMD EPYC).", "PBEsol relaxation under constant forces in VASP, 3 runs (40 atoms): 406 to 1,299 s each on 32 vCPUs (AMD EPYC).", "PBEsol levels on a fine mesh in VASP, 2 runs (40 atoms): 729 to 806 s each on 32 vCPUs (AMD EPYC).", "LDA relaxation in VASP (40 atoms): 1,127 s on 32 vCPUs (AMD EPYC).", "LDA forces on displaced atoms in VASP, 4 runs (40 atoms): 352 to 1,627 s each on 32 vCPUs (AMD EPYC).", "LDA permittivity and Born charges by perturbation theory in VASP (40 atoms): 3,390 s on 32 vCPUs (AMD EPYC).", "LDA relaxation under constant forces in VASP, 2 runs (40 atoms): 511 to 592 s each on 32 vCPUs (AMD EPYC).", "LDA levels on a fine mesh in VASP (40 atoms): 648 s on 32 vCPUs (AMD EPYC).", "HSE06 single point in VASP, 3 runs (20 to 40 atoms): 317 to 1,375 s each on 32 vCPUs (AMD EPYC).", "dielectric-dependent hybrid single point in VASP (40 atoms): 713 s on 32 vCPUs (AMD EPYC).", "PBEsol relaxation in VASP, 6 runs (20 atoms): 125 to 1,376 s each on 16 vCPUs (AMD EPYC, Intel Xeon).", "PBEsol forces on displaced atoms in VASP, 3 runs (20 atoms): 1,087 to 1,289 s each on 16 vCPUs (AMD EPYC).", "r²SCAN+rVV10 relaxation in VASP, 4 runs (20 atoms): 293 to 1,271 s each on 16 vCPUs (AMD EPYC, Intel Xeon).", "PBEsol permittivity and Born charges by perturbation theory in VASP, 2 runs (20 atoms): 784 to 1,308 s each on 16 vCPUs (AMD EPYC).", "r²SCAN+rVV10 forces on displaced atoms in VASP, 5 runs (20 atoms): 593 to 1,099 s each on 16 vCPUs (AMD EPYC).", "LDA relaxation in VASP, 2 runs (20 atoms): 296 to 856 s each on 16 vCPUs (AMD EPYC).", "LDA forces on displaced atoms in VASP, 3 runs (20 atoms): 135 to 508 s each on 16 vCPUs (AMD EPYC).", "PBEsol levels on a fine mesh in VASP, 2 runs (20 atoms): 147 to 176 s each on 16 vCPUs (AMD EPYC, Intel Xeon)."]}